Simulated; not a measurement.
{"series": "Adsorption of HfCl4 on β-Si₃N₄(0001)", "what_changes": "how the surface is ended", "about": "These values are gathered from the members' own records, and the series may have further members that aren't given here. A pair of members is compared in the methods that have both. The methods disagree on it if two put it in opposite orders, each by more than any stated margin, and it's otherwise too close to tell if one is within that margin. Signs are counted likewise. A percentage is null where the mean size is within the margin. Agreement between methods doesn't show that they're right.", "quantities": [{"quantity": "adsorption energy, in eV", "methods_and_checks": ["Plane-wave PAW DFT, with one adsorbate in a periodic slab's cell. A learned potential proposed the poses, r²SCAN+rVV10 relaxed the best, and the other functionals took its lowest structure, which they relaxed again on metals and left as it was elsewhere, so another form may be lower in them. Each value is for the lowest structure found in which the adsorbate stays whole, counted from the clean slab and the free adsorbate, and is negative for binding. A member that reacted in every start, or in effect in its lowest structure, is missing. Reactions weren't searched for and no barrier was calculated, so a member with no remark on a lower product may be only metastable too. Members can also differ in their cell, as each one's coverage shows, and unlike surfaces in their slab's thickness and in how fully they're ended."], "members": [{"member": "bare β-Si₃N₄(0001)", "note": "0.7 per nm²; Hf bonded to the surface's N at 2.21 Å, with 3 Hf–Cl bonds much stretched; counted from a metastable form of the clean slab; its class is unchecked against measurements; its own record has a doubt", "r²SCAN+rVV10": -5.81, "rev-vdW-DF2": -5.25, "RPBE-D3": -4.82, "HSE06-D3": -6.36, "ωB97M-V": -6.16}, {"member": "β-Si₃N₄(0001) with 6.0 Cl and 6.0 NH per nm²", "note": "0.7 per nm²; no bond to the surface; its class is unchecked against measurements", "r²SCAN+rVV10": -0.33, "rev-vdW-DF2": -0.29, "RPBE-D3": -0.32, "HSE06-D3": -0.46, "ωB97M-V": -0.38}, {"member": "β-Si₃N₄(0001) with 6.0 F and 6.0 NH per nm²", "note": "0.7 per nm²; Hf bonded to the surface's F at 2.39 Å; its class is unchecked against measurements", "r²SCAN+rVV10": -0.66, "rev-vdW-DF2": -0.49, "RPBE-D3": -0.48, "HSE06-D3": -0.77, "ωB97M-V": -0.72}, {"member": "β-Si₃N₄(0001) with 6.0 Si–H and 6.0 NH per nm²", "note": "0.7 per nm²; Hf bonded to the surface's H at 2.27 Å, hydrogen-bonded; its class is unchecked against measurements", "r²SCAN+rVV10": -0.66, "rev-vdW-DF2": -0.57, "RPBE-D3": -0.67, "HSE06-D3": -0.89, "ωB97M-V": -0.74}, {"member": "β-Si₃N₄(0001) with 6.0 NH₂ and 6.0 NH per nm²", "note": "0.7 per nm²; Hf bonded to the surface's N at 1.99 Å, hydrogen-bonded, with 1 N–H bond of the slab opened; its class is unchecked against measurements", "r²SCAN+rVV10": -1.58, "rev-vdW-DF2": -1.38, "RPBE-D3": -1.43, "HSE06-D3": -1.84, "ωB97M-V": -1.6}, {"member": "β-Si₃N₄(0001) with 6.0 OH and 6.0 NH per nm²", "note": "0.7 per nm²; Hf bonded to the surface's O at 1.96 Å, hydrogen-bonded, with 1 O–H bond of the slab opened; counted from a metastable form of the clean slab; its class is unchecked against measurements", "r²SCAN+rVV10": -1.46, "rev-vdW-DF2": -1.21, "RPBE-D3": -1.12, "HSE06-D3": -1.6, "ωB97M-V": -1.57}], "agreement": {"margin": 0.05, "all methods": {"on_each_member's_sign": {"agree": 6, "disagree": 0}, "on_each_pair's_order": {"agree": 13, "disagree": 0, "too_close_to_tell": 2}}, "rev-vdW-DF2 against r²SCAN+rVV10": {"on_each_member's_sign": {"agree": 6, "disagree": 0}, "on_each_pair's_order": {"agree": 14, "disagree": 0, "too_close_to_tell": 1}, "mean_difference": 0.218, "mean_absolute_difference_as_percent_of_the_mean_size": 12.5, "mean_absolute_difference_in_changes_between_members_as_percent_of_their_mean_size": 10.0}, "RPBE-D3 against r²SCAN+rVV10": {"on_each_member's_sign": {"agree": 6, "disagree": 0}, "on_each_pair's_order": {"agree": 14, "disagree": 0, "too_close_to_tell": 1}, "mean_difference": 0.277, "mean_absolute_difference_as_percent_of_the_mean_size": 16.0, "mean_absolute_difference_in_changes_between_members_as_percent_of_their_mean_size": 19.4}, "HSE06-D3 against r²SCAN+rVV10": {"on_each_member's_sign": {"agree": 6, "disagree": 0}, "on_each_pair's_order": {"agree": 14, "disagree": 0, "too_close_to_tell": 1}, "mean_difference": -0.237, "mean_absolute_difference_as_percent_of_the_mean_size": 13.5, "mean_absolute_difference_in_changes_between_members_as_percent_of_their_mean_size": 8.7}, "ωB97M-V against r²SCAN+rVV10": {"on_each_member's_sign": {"agree": 6, "disagree": 0}, "on_each_pair's_order": {"agree": 13, "disagree": 0, "too_close_to_tell": 2}, "mean_difference": -0.112, "mean_absolute_difference_as_percent_of_the_mean_size": 6.4, "mean_absolute_difference_in_changes_between_members_as_percent_of_their_mean_size": 6.0}}}]}